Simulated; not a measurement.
{"material": "R-3m NaTmS₂(0001) on P6₃/mmc InGaO₃(10-10)", "family": "junctions of semiconductors and insulators", "design": {"substrate": "InGaO3", "film": "NaTmS2", "fit": 1}, "method": "One abrupt interface between two stoichiometric slabs in vacuum, at 0 K, with the film strained to the substrate. Indices are on the axes of each space group's standard setting. Each crystal was relaxed beforehand in r²SCAN+rVV10 in VASP. The learned potential PET-MAD ranked its faces and endings, and with D3 chose the arrangement, and but for magnetic metals and some other magnets set the film's thinning and inner displacements and each slab's far face, which DFT holds as they are. r²SCAN+rVV10 in our DFT code (PAW, 480 eV, dipole correction) relaxed up to 6 Å on each side of the interface, and the same atoms of each slab alone, for up to three pairs of endings. The values are those of the pair with the highest work of separation less the cost of its two cuts, which is the potential's less what the bare slabs gain in DFT. Band edges are those of the unstrained bulk crystals in HSE06, plus any spin–orbit shift from r²SCAN in VASP, lined up by the atoms' potentials in each slab's middle, and followed to the interface along any field there.", "check_against_measurements": {"summary": "The valence offsets were compared with published measurements on 103 pairs, whatever face was measured, and the conduction offsets on 40, many of them derived from measured gaps. They were 0.91 and 0.93 eV off (root mean square). Half of the valence offsets were within 0.38 eV, but 19 missed by over 1 eV, and the worst by 3.9 eV. Sorted afterwards, those with a face that is said to be made neutral by a partly filled plane, or with a warning of a field, did no better than predicting no change, and those with a gap of over 6 eV were about 1.2 eV off. The work and the dipole are unchecked. About a fifth of the library was added after this comparison: most of its magnets, ordered alloys and semimetals, every crystal of over 24 atoms, and those with Pr, Nd or a noble gas.", "properties": {"valence offset": {"bar": "missed, with a mean error in a change of 0.92 eV, against a bar of 0.35 and 1.76 for predicting no change", "least_change_taken_as_resolved": "0.95 eV"}, "conduction offset": {"bar": "missed, with a mean error in a change of 0.70 eV, against a bar of 0.35 and 1.42 for predicting no change", "least_change_taken_as_resolved": "0.95 eV"}}}, "known_limit": "Where our DFT code holds a lanthanide's 4f shell in the core, it uses pslibrary's PAW files with an added f projector. That projector was set by agreement with VASP, so a repeat in VASP isn't wholly independent.", "warnings": ["The 4f electrons of Tm are held in the core, as for a trivalent atom, by pslibrary's PAW files with an added f projector that was set by agreement with VASP.", "Nothing tests how far the two crystals would react in time, or whether this interface could be grown. Other faces, endings or oxygen contents can give very different values."], "caution": "Some of these results are doubtful; see the notes after them.", "substrate": {"formula": "InGaO3", "space_group": "P6_3/mmc", "lattice_lengths_A": [3.322, 3.322, 12.027], "face": "(10-10)", "cells_in_the_ending": 1, "outer_planes_before_relaxing": "GaO₂, In₂O₂ at 1.0 Å, GaO₂ at 1.9 Å, GaO₂ at 2.9 Å", "on_the_relaxed_bare_face": "each element's outermost atom lies at a depth of 0.0 Å for O, 0.3 Å for Ga and 1.0 Å for In", "hse06_gap_eV": 3.3, "r2scan_rvv10_gap_without_spin_orbit_coupling_eV": 2.19, "spin_orbit_coupling_included": true, "bare_ionisation_energy_eV": 7.41, "bare_electron_affinity_eV": 4.11}, "film": {"formula": "NaTmS2", "space_group": "R-3m", "lattice_lengths_A": [3.896, 3.896, 19.649], "face": "(0001)", "cells_in_the_ending": 2, "outer_planes_before_relaxing": "Na, S₂ at 1.8 Å", "on_the_relaxed_bare_face": "each element's outermost atom lies at a depth of 0.0 Å for Na, 1.4 Å for S and 2.9 Å for Tm", "note": "The lattice lengths are the unstrained crystal's, and the bare levels the strained film's.", "hse06_gap_eV": 3.17, "r2scan_rvv10_gap_without_spin_orbit_coupling_eV": 2.67, "spin_orbit_coupling_included": true, "bare_ionisation_energy_eV": 3.64, "bare_electron_affinity_eV": 0.48}, "fit": "6 cells of NaTmS₂(0001) on 2 of InGaO₃(10-10), with [1-100] along [1-210], in 79.9 Å² and 212 atoms; the film is strained by +2.9% and −1.6% in the plane and −0.4% along its normal", "values": {"valence_offset_eV": 2.1, "conduction_offset_eV": 1.97, "work_of_separation_J_per_m2": 0.54, "shortest_distance_across_A": 2.3, "interface_dipole_eV": -1.67, "alignment": "staggered (type II), with the lower conduction edge in InGaO₃ and the higher valence edge in NaTmS₂"}, "standard_errors": {}, "definitions": {"valence_offset_eV": "The film's valence edge less the substrate's.", "conduction_offset_eV": "The film's conduction edge less the substrate's.", "work_of_separation_J_per_m2": "The energy to part the interface into two relaxed slabs, with the film still strained.", "shortest_distance_across_A": "The shortest distance between an atom of the substrate and one of the film.", "interface_dipole_eV": "How far joining raises the film's levels against the substrate's, from where a common vacuum level puts them."}, "search": ["the learned potential PET-MAD, with D3's dispersion, relaxed 32 placings, and has a work of separation of 0.61 J/m² for this one", "InGaO₃ ends, before relaxing and in one cell of its face, in GaO₂, In₂O₂ at 1.0 Å, GaO₂ at 1.9 Å, GaO₂ at 2.9 Å", "NaTmS₂(0001) is made neutral by a partly filled outer plane, and ends, before relaxing and in 2 cells of its face, in Na, S₂ at 1.8 Å", "the potential has no spin, and was given Y in place of Tm"], "other_endings": [], "bonding": "shortest distance across 2.30 Å (Na–O, the film's atom first); contacts within 1.17 times their covalent radii and 0.7 Å of both atoms' shortest: Na–O 6.3 per nm² at 2.30–2.49 Å, Na–In 2.5 per nm² at 2.90–2.96 Å", "structure": {"cell_A": [[6.643, 0.0, 0.0], [0.0, 12.027, 0.0], [0.0, 0.0, 53.76]], "symbols": "Ga O O In In O O Ga O O Ga O O In In O O Ga O O Ga O O In In O O Ga O O Ga O O In In O O Ga O O Ga O O In In O O Ga O O Ga O O In In O O Ga O O Ga O O In In O O Ga O O Ga O O In In O O Ga O O Ga O O In In O O Ga O O Ga O O In In O O Ga O O Ga O O In In O O Ga O O Ga O O In In O O Ga O O Ga O O In In O O Ga O O Ga O O In In O O Ga O O Na S S Tm Tm S S Na Na S S Tm Tm S S Na Na S S Tm Tm S S Na Na S S Tm Tm S S Na Na S S Tm Tm S S Na Na S S Tm Tm S S Na Na S S Tm Tm S S Na Na S S Tm Tm S S Na Na S S Tm Tm S S Na", "substrate_atoms": 140, "positions_from_the_learned_potential_A": [[1.66, 3.0, 7.25], [1.66, 1.18, 6.91], [1.67, 4.82, 6.9], [0.0, 0.19, 7.94], [0.0, 5.81, 7.94], [6.64, 9.02, 8.04], [0.0, 3.01, 8.14], [1.66, 9.02, 8.79], [1.66, 11.14, 8.78], [1.66, 6.9, 8.77], [0.0, 3.01, 10.02], [0.0, 1.07, 9.95], [0.0, 4.95, 9.95], [1.66, 11.98, 10.82], [1.66, 6.06, 10.82], [1.66, 9.02, 10.76], [1.66, 3.01, 10.88], [6.64, 9.02, 11.74], [0.0, 10.97, 11.78], [0.0, 7.07, 11.78], [1.66, 3.01, 12.74], [1.66, 1.05, 12.74], [1.66, 4.96, 12.74], [0.0, 0.0, 13.7], [0.0, 6.01, 13.7], [0.0, 9.02, 13.7], [0.0, 3.01, 13.7], [1.66, 9.02, 14.66], [1.66, 10.98, 14.66], [1.66, 7.07, 14.66], [0.0, 3.01, 15.62], [0.0, 1.05, 15.62], [0.0, 4.96, 15.62], [1.66, 0.0, 16.58], [1.66, 6.01, 16.58], [1.66, 9.02, 16.58], [1.66, 3.01, 16.58], [3.32, 9.02, 17.54], [3.32, 10.98, 17.54], [3.32, 7.07, 17.54], [1.66, 3.01, 18.5], [1.66, 1.05, 18.5], [1.66, 4.96, 18.5], [0.0, 0.0, 19.46], [0.0, 6.01, 19.46], [0.0, 9.02, 19.46], [0.0, 3.01, 19.46], [1.66, 9.02, 20.41], [1.66, 10.98, 20.41], [1.66, 7.07, 20.41], [6.64, 3.01, 21.4], [6.64, 1.07, 21.38], [6.64, 4.96, 21.4], [1.66, 0.04, 22.31], [1.68, 5.97, 22.32], [1.67, 9.01, 22.3], [1.66, 3.02, 22.41], [3.31, 9.07, 23.19], [3.32, 11.01, 23.33], [3.32, 7.1, 23.19], [1.66, 3.0, 24.36], [1.52, 0.96, 24.32], [1.81, 5.04, 24.36], [0.01, 11.67, 25.05], [0.01, 5.89, 25.13], [0.02, 9.18, 25.05], [6.64, 3.31, 25.24], [1.65, 9.05, 26.06], [1.69, 10.94, 26.22], [1.55, 7.15, 26.2], [4.98, 3.0, 7.25], [4.99, 1.18, 6.91], [4.99, 4.82, 6.9], [3.32, 0.19, 7.94], [3.32, 5.81, 7.94], [3.32, 9.02, 8.04], [3.32, 3.01, 8.14], [4.98, 9.02, 8.79], [4.99, 11.14, 8.78], [4.98, 6.9, 8.77], [3.32, 3.01, 10.02], [3.32, 1.07, 9.95], [3.32, 4.95, 9.95], [4.98, 11.98, 10.82], [4.98, 6.06, 10.82], [4.98, 9.02, 10.76], [4.98, 3.01, 10.88], [3.32, 9.02, 11.74], [3.32, 10.97, 11.78], [3.32, 7.07, 11.78], [4.98, 3.01, 12.74], [4.98, 1.05, 12.74], [4.98, 4.96, 12.74], [3.32, 0.0, 13.7], [3.32, 6.01, 13.7], [3.32, 9.02, 13.7], [3.32, 3.01, 13.7], [4.98, 9.02, 14.66], [4.98, 10.98, 14.66], [4.98, 7.07, 14.66], [3.32, 3.01, 15.62], [3.32, 1.05, 15.62], [3.32, 4.96, 15.62], [4.98, 0.0, 16.58], [4.98, 6.01, 16.58], [4.98, 9.02, 16.58], [4.98, 3.01, 16.58], [6.64, 9.02, 17.54], [6.64, 10.98, 17.54], [6.64, 7.07, 17.54], [4.98, 3.01, 18.5], [4.98, 1.05, 18.5], [4.98, 4.96, 18.5], [3.32, 0.0, 19.46], [3.32, 6.01, 19.46], [3.32, 9.02, 19.46], [3.32, 3.01, 19.46], [4.98, 9.02, 20.41], [4.98, 10.98, 20.41], [4.98, 7.07, 20.41], [3.32, 3.01, 21.4], [3.32, 1.06, 21.39], [3.33, 4.95, 21.37], [4.98, 0.04, 22.32], [4.96, 5.98, 22.33], [4.97, 9.01, 22.31], [4.98, 3.02, 22.42], [0.01, 8.97, 23.15], [0.0, 10.92, 23.08], [0.01, 7.03, 23.28], [4.97, 3.0, 24.37], [5.12, 0.95, 24.34], [4.83, 5.05, 24.38], [3.31, 0.16, 25.24], [3.31, 6.37, 25.22], [3.29, 8.88, 25.1], [3.32, 2.62, 25.17], [4.98, 9.05, 25.9], [4.97, 10.9, 26.18], [5.1, 7.19, 26.15], [6.42, 11.08, 46.86], [2.01, 11.08, 45.45], [5.33, 9.07, 45.5], [4.22, 11.07, 43.96], [0.94, 9.07, 43.92], [6.46, 11.08, 42.42], [3.18, 9.07, 42.41], [5.38, 9.07, 40.63], [2.06, 11.08, 40.63], [0.94, 9.07, 38.85], [4.26, 11.08, 38.85], [3.17, 9.07, 37.37], [6.49, 11.08, 37.37], [5.4, 9.07, 35.89], [2.08, 11.08, 35.89], [4.28, 11.08, 34.11], [0.96, 9.07, 34.11], [6.53, 11.07, 32.38], [3.16, 9.07, 32.37], [2.12, 11.1, 30.82], [5.4, 9.07, 30.86], [4.34, 11.07, 29.42], [1.03, 9.07, 29.22], [6.55, 11.14, 27.97], [6.42, 3.06, 46.86], [2.01, 3.06, 45.45], [5.33, 1.05, 45.5], [4.22, 3.05, 43.96], [0.94, 1.05, 43.92], [6.46, 3.06, 42.42], [3.18, 1.05, 42.41], [5.38, 1.05, 40.63], [2.06, 3.06, 40.63], [0.94, 1.05, 38.85], [4.26, 3.06, 38.85], [3.17, 1.05, 37.37], [6.49, 3.06, 37.37], [5.4, 1.05, 35.89], [2.08, 3.06, 35.89], [4.28, 3.06, 34.11], [0.96, 1.05, 34.11], [6.54, 3.06, 32.39], [3.18, 1.06, 32.39], [2.14, 3.05, 30.79], [5.42, 1.07, 30.85], [4.38, 3.05, 29.34], [1.03, 1.08, 29.3], [6.59, 3.04, 27.61], [6.42, 7.07, 46.86], [2.01, 7.07, 45.45], [5.33, 5.06, 45.5], [4.22, 7.06, 43.96], [0.94, 5.06, 43.92], [6.46, 7.07, 42.42], [3.18, 5.06, 42.41], [5.38, 5.06, 40.63], [2.06, 7.07, 40.63], [0.94, 5.06, 38.85], [4.26, 7.07, 38.85], [3.17, 5.06, 37.37], [6.49, 7.07, 37.37], [5.4, 5.06, 35.89], [2.08, 7.07, 35.89], [4.28, 7.07, 34.11], [0.96, 5.06, 34.11], [6.53, 7.07, 32.38], [3.17, 5.06, 32.38], [2.12, 7.04, 30.81], [5.41, 5.04, 30.84], [4.33, 7.08, 29.4], [1.01, 5.02, 29.31], [6.57, 7.01, 27.96]], "relaxed_positions_A": [[1.66, 3.0, 7.25], [1.66, 1.18, 6.91], [1.67, 4.82, 6.9], [0.0, 0.19, 7.94], [0.0, 5.81, 7.94], [6.64, 9.02, 8.04], [0.0, 3.01, 8.14], [1.66, 9.02, 8.79], [1.66, 11.14, 8.78], [1.66, 6.9, 8.77], [0.0, 3.01, 10.02], [0.0, 1.07, 9.95], [0.0, 4.95, 9.95], [1.66, 11.98, 10.82], [1.66, 6.06, 10.82], [1.66, 9.02, 10.76], [1.66, 3.01, 10.88], [6.64, 9.02, 11.74], [0.0, 10.97, 11.78], [0.0, 7.07, 11.78], [1.66, 3.01, 12.74], [1.66, 1.05, 12.74], [1.66, 4.96, 12.74], [0.0, 0.0, 13.7], [0.0, 6.01, 13.7], [0.0, 9.02, 13.7], [0.0, 3.01, 13.7], [1.66, 9.02, 14.66], [1.66, 10.98, 14.66], [1.66, 7.07, 14.66], [0.0, 3.01, 15.62], [0.0, 1.05, 15.62], [0.0, 4.96, 15.62], [1.66, 0.0, 16.58], [1.66, 6.01, 16.58], [1.66, 9.02, 16.58], [1.66, 3.01, 16.58], [3.32, 9.02, 17.54], [3.32, 10.98, 17.54], [3.32, 7.07, 17.54], [1.66, 3.01, 18.5], [1.66, 1.05, 18.5], [1.66, 4.96, 18.5], [0.0, 0.0, 19.46], [0.0, 6.01, 19.46], [0.0, 9.02, 19.46], [0.0, 3.01, 19.46], [1.66, 9.02, 20.41], [1.66, 10.98, 20.41], [1.66, 7.07, 20.41], [6.64, 3.01, 21.41], [6.64, 1.07, 21.36], [6.64, 4.96, 21.39], [1.67, 0.04, 22.31], [1.68, 5.97, 22.33], [1.67, 9.0, 22.3], [1.66, 3.02, 22.39], [3.3, 9.06, 23.24], [3.32, 11.0, 23.33], [3.32, 7.1, 23.22], [1.67, 2.99, 24.36], [1.53, 0.97, 24.28], [1.8, 5.02, 24.33], [0.03, 11.69, 25.05], [0.02, 5.93, 25.11], [0.05, 9.18, 25.08], [6.64, 3.26, 25.23], [1.63, 9.05, 26.25], [1.69, 10.99, 26.21], [1.53, 7.1, 26.19], [4.98, 3.0, 7.25], [4.99, 1.18, 6.91], [4.99, 4.82, 6.9], [3.32, 0.19, 7.94], [3.32, 5.81, 7.94], [3.32, 9.02, 8.04], [3.32, 3.01, 8.14], [4.98, 9.02, 8.79], [4.99, 11.14, 8.78], [4.98, 6.9, 8.77], [3.32, 3.01, 10.02], [3.32, 1.07, 9.95], [3.32, 4.95, 9.95], [4.98, 11.98, 10.82], [4.98, 6.06, 10.82], [4.98, 9.02, 10.76], [4.98, 3.01, 10.88], [3.32, 9.02, 11.74], [3.32, 10.97, 11.78], [3.32, 7.07, 11.78], [4.98, 3.01, 12.74], [4.98, 1.05, 12.74], [4.98, 4.96, 12.74], [3.32, 0.0, 13.7], [3.32, 6.01, 13.7], [3.32, 9.02, 13.7], [3.32, 3.01, 13.7], [4.98, 9.02, 14.66], [4.98, 10.98, 14.66], [4.98, 7.07, 14.66], [3.32, 3.01, 15.62], [3.32, 1.05, 15.62], [3.32, 4.96, 15.62], [4.98, 0.0, 16.58], [4.98, 6.01, 16.58], [4.98, 9.02, 16.58], [4.98, 3.01, 16.58], [6.64, 9.02, 17.54], [6.64, 10.98, 17.54], [6.64, 7.07, 17.54], [4.98, 3.01, 18.5], [4.98, 1.05, 18.5], [4.98, 4.96, 18.5], [3.32, 0.0, 19.46], [3.32, 6.01, 19.46], [3.32, 9.02, 19.46], [3.32, 3.01, 19.46], [4.98, 9.02, 20.41], [4.98, 10.98, 20.41], [4.98, 7.07, 20.41], [3.32, 3.01, 21.41], [3.33, 1.06, 21.38], [3.33, 4.95, 21.37], [4.98, 0.03, 22.33], [4.96, 5.98, 22.34], [4.97, 9.0, 22.32], [4.98, 3.02, 22.41], [0.01, 8.97, 23.18], [0.0, 10.92, 23.08], [0.0, 7.03, 23.26], [4.98, 2.99, 24.37], [5.12, 0.95, 24.32], [4.85, 5.04, 24.37], [3.31, 0.14, 25.25], [3.3, 6.34, 25.25], [3.25, 8.9, 25.16], [3.32, 2.64, 25.16], [4.97, 9.05, 25.89], [4.97, 10.9, 26.15], [5.1, 7.19, 26.11], [6.43, 11.08, 46.7], [2.02, 11.08, 45.29], [5.34, 9.08, 45.34], [4.23, 11.08, 43.8], [0.95, 9.07, 43.77], [6.47, 11.08, 42.26], [3.19, 9.08, 42.25], [5.39, 9.08, 40.48], [2.07, 11.08, 40.48], [0.95, 9.08, 38.69], [4.27, 11.08, 38.69], [3.18, 9.08, 37.21], [6.5, 11.08, 37.21], [5.41, 9.08, 35.73], [2.09, 11.08, 35.73], [4.29, 11.08, 33.95], [0.97, 9.08, 33.95], [6.54, 11.04, 32.14], [3.14, 9.07, 32.11], [2.13, 11.14, 30.67], [5.36, 9.08, 30.67], [4.33, 11.1, 29.3], [1.12, 9.08, 28.87], [6.53, 11.22, 27.91], [6.43, 3.06, 46.7], [2.02, 3.06, 45.29], [5.34, 1.06, 45.34], [4.23, 3.06, 43.8], [0.95, 1.06, 43.77], [6.47, 3.06, 42.26], [3.19, 1.06, 42.25], [5.39, 1.06, 40.48], [2.07, 3.06, 40.48], [0.95, 1.06, 38.69], [4.27, 3.06, 38.69], [3.18, 1.06, 37.21], [6.5, 3.06, 37.21], [5.41, 1.06, 35.73], [2.09, 3.06, 35.73], [4.29, 3.06, 33.95], [0.97, 1.06, 33.95], [6.53, 3.07, 32.22], [3.18, 1.05, 32.2], [2.14, 3.06, 30.69], [5.41, 1.09, 30.72], [4.36, 3.06, 29.25], [1.02, 1.12, 29.24], [6.58, 3.03, 27.55], [6.43, 7.07, 46.7], [2.02, 7.07, 45.29], [5.34, 5.07, 45.34], [4.23, 7.07, 43.8], [0.95, 5.06, 43.77], [6.47, 7.07, 42.26], [3.19, 5.07, 42.25], [5.39, 5.07, 40.48], [2.07, 7.07, 40.48], [0.95, 5.07, 38.69], [4.27, 7.07, 38.69], [3.18, 5.07, 37.21], [6.5, 7.07, 37.21], [5.41, 5.07, 35.73], [2.09, 7.07, 35.73], [4.29, 7.07, 33.95], [0.97, 5.07, 33.95], [6.54, 7.11, 32.13], [3.18, 5.08, 32.19], [2.13, 7.01, 30.66], [5.41, 5.03, 30.71], [4.32, 7.06, 29.27], [1.02, 5.0, 29.22], [6.54, 6.95, 27.89]], "largest_force_eV_per_A": 0.032}, "notes_on_the_results": {"warnings": ["NaTmS₂'s bare levels, and so the dipole, are those of its partly filled plane, and may be far from a real surface's. So may the line-up, where the crystals hardly bond."]}, "run_times": ["structure search with the learned potential PET-MAD and D3 (212 atoms): 571 s on 16 vCPUs (AMD EPYC).", "r²SCAN+rVV10 potentials and edges of a bulk crystal in our DFT code, 2 runs (4 to 10 atoms): 6 to 8 s each on 16 vCPUs (AMD EPYC, Intel Xeon).", "HSE06 band edges of a bulk crystal in our DFT code (10 atoms): 8 s on 16 vCPUs (AMD EPYC).", "HSE06 band edges of a bulk crystal in our DFT code (4 atoms): 19 s on 16 vCPUs (AMD EPYC).", "r²SCAN+rVV10 relaxation of a slab in our DFT code, 3 runs (72 to 212 atoms): 72 to 1,095 s each on 16 vCPUs (AMD EPYC, Intel Xeon).", "r²SCAN+rVV10 single point of a slab in our DFT code, 3 runs (72 to 212 atoms): 30 to 180 s each on 16 vCPUs (AMD EPYC, Intel Xeon)."]}